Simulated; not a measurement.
{"material": "P6₃/mmc MoSe₂(0001) on I4/mmm Sm₂O₂Te(101)", "family": "junctions of semiconductors and insulators", "design": {"substrate": "Sm2O2Te", "film": "MoSe2", "fit": 1}, "method": "One abrupt interface between two stoichiometric slabs in vacuum, at 0 K, with the film strained to the substrate. Indices are on the axes of each space group's standard setting. Each crystal was relaxed beforehand in r²SCAN+rVV10 in VASP. The learned potential PET-MAD ranked its faces and endings, and with D3 chose the arrangement, and but for magnetic metals and some other magnets set the film's thinning and inner displacements and each slab's far face, which DFT holds as they are. r²SCAN+rVV10 in our DFT code (PAW, 480 eV, dipole correction) relaxed up to 6 Å on each side of the interface, and the same atoms of each slab alone, for up to three pairs of endings. The values are those of the pair with the highest work of separation less the cost of its two cuts, which is the potential's less what the bare slabs gain in DFT. Band edges are those of the unstrained bulk crystals in HSE06, plus any spin–orbit shift from r²SCAN in VASP, lined up by the atoms' potentials in each slab's middle, and followed to the interface along any field there.", "check_against_measurements": {"summary": "The valence offsets were compared with published measurements on 103 pairs, whatever face was measured, and the conduction offsets on 40, many of them derived from measured gaps. They were 0.91 and 0.93 eV off (root mean square). Half of the valence offsets were within 0.38 eV, but 19 missed by over 1 eV, and the worst by 3.9 eV. Sorted afterwards, those with a face that is said to be made neutral by a partly filled plane, or with a warning of a field, did no better than predicting no change, and those with a gap of over 6 eV were about 1.2 eV off. The work and the dipole are unchecked. About a fifth of the library was added after this comparison: most of its magnets, ordered alloys and semimetals, every crystal of over 24 atoms, and those with Pr, Nd or a noble gas.", "properties": {"valence offset": {"bar": "missed, with a mean error in a change of 0.92 eV, against a bar of 0.35 and 1.76 for predicting no change", "least_change_taken_as_resolved": "0.95 eV"}, "conduction offset": {"bar": "missed, with a mean error in a change of 0.70 eV, against a bar of 0.35 and 1.42 for predicting no change", "least_change_taken_as_resolved": "0.95 eV"}}}, "known_limit": "Where our DFT code holds a lanthanide's 4f shell in the core, it uses pslibrary's PAW files with an added f projector. That projector was set by agreement with VASP, so a repeat in VASP isn't wholly independent.", "warnings": ["The 4f electrons of Sm are held in the core, as for a trivalent atom, by pslibrary's PAW files with an added f projector that was set by agreement with VASP.", "Nothing tests how far the two crystals would react in time, or whether this interface could be grown. Other faces, endings or oxygen contents can give very different values."], "caution": "Some of these results are doubtful; see the notes after them.", "substrate": {"formula": "Sm2O2Te", "space_group": "I4/mmm", "lattice_lengths_A": [3.991, 3.991, 12.676], "face": "(101)", "cells_in_the_ending": 1, "outer_planes_before_relaxing": "Sm, O at 0.3 Å, Te at 1.3 Å, O at 2.2 Å", "on_the_relaxed_bare_face": "each element's outermost atom lies at a depth of 0.0 Å for Sm, 0.0 Å for O and 1.0 Å for Te", "hse06_gap_eV": 2.03, "r2scan_rvv10_gap_without_spin_orbit_coupling_eV": 1.81, "spin_orbit_coupling_included": true, "bare_ionisation_energy_eV": 3.17, "bare_electron_affinity_eV": 1.15}, "film": {"formula": "MoSe2", "space_group": "P6_3/mmc", "lattice_lengths_A": [3.31, 3.31, 13.126], "face": "(0001)", "cells_in_the_ending": 1, "outer_planes_before_relaxing": "Se, Mo at 1.7 Å", "on_the_relaxed_bare_face": "each element's outermost atom lies at a depth of 0.0 Å for Se and 1.6 Å for Mo", "note": "The lattice lengths are the unstrained crystal's, and the bare levels the strained film's.", "hse06_gap_eV": 1.4, "r2scan_rvv10_gap_without_spin_orbit_coupling_eV": 1.0, "spin_orbit_coupling_included": true, "bare_ionisation_energy_eV": 5.5, "bare_electron_affinity_eV": 4.1}, "fit": "8 cells of MoSe₂(0001) on 3 of Sm₂O₂Te(101), with [14-50] along [1-3-1], in 79.6 Å² and 171 atoms; the film is strained by +4.4% and +0.4% in the plane and −0.9% along its normal", "values": {"valence_offset_eV": -0.96, "conduction_offset_eV": -1.59, "work_of_separation_J_per_m2": 0.5, "shortest_distance_across_A": 3.09, "interface_dipole_eV": 1.36, "alignment": "staggered (type II), with the lower conduction edge in MoSe₂ and the higher valence edge in Sm₂O₂Te"}, "standard_errors": {}, "definitions": {"valence_offset_eV": "The film's valence edge less the substrate's.", "conduction_offset_eV": "The film's conduction edge less the substrate's.", "work_of_separation_J_per_m2": "The energy to part the interface into two relaxed slabs, with the film still strained.", "shortest_distance_across_A": "The shortest distance between an atom of the substrate and one of the film.", "interface_dipole_eV": "How far joining raises the film's levels against the substrate's, from where a common vacuum level puts them."}, "search": ["the learned potential PET-MAD, with D3's dispersion, relaxed 32 placings, and has a work of separation of 0.61 J/m² for this one", "Sm₂O₂Te ends, before relaxing and in one cell of its face, in Sm, O at 0.3 Å, Te at 1.3 Å, O at 2.2 Å", "MoSe₂ ends, before relaxing and in one cell of its face, in Se, Mo at 1.7 Å", "the potential has no spin, and was given Y in place of Sm"], "other_endings": [], "bonding": "shortest distance across 3.09 Å (Se–Sm, the film's atom first); contacts within 1.17 times their covalent radii and 0.7 Å of both atoms' shortest: Se–Sm 5.0 per nm² at 3.09–3.39 Å", "structure": {"cell_A": [[-5.987, -6.645, 0.0], [5.987, -6.645, 0.0], [0.0, 0.0, 56.0]], "symbols": "Sm O Te O Sm Sm O Te O Sm Sm O Te O Sm Sm O Te O Sm Sm O Te O Sm Sm O Te O Sm Sm O Te O Sm Sm O Te O Sm Sm O Te O Sm Sm O Te O Sm Sm O Te O Sm Sm O Te O Sm Sm O Te O Sm Sm O Te O Sm Sm O Te O Sm Se Mo Se Se Mo Se Se Mo Se Se Mo Se Se Mo Se Se Mo Se Se Mo Se Se Mo Se Se Mo Se Se Mo Se Se Mo Se Se Mo Se Se Mo Se Se Mo Se Se Mo Se Se Mo Se Se Mo Se Se Mo Se Se Mo Se Se Mo Se Se Mo Se Se Mo Se Se Mo Se Se Mo Se Se Mo Se Se Mo Se Se Mo Se Se Mo Se Se Mo Se Se Mo Se Se Mo Se Se Mo Se", "substrate_atoms": 75, "positions_from_the_learned_potential_A": [[-1.99, -6.23, 6.67], [0.0, -5.3, 6.69], [3.99, -8.59, 7.6], [-2.0, -5.5, 8.63], [-0.0, -4.48, 8.8], [-0.0, -0.51, 10.15], [0.0, -6.07, 10.41], [-2.0, -3.05, 11.3], [0.0, -0.03, 12.25], [-0.0, -5.59, 12.59], [0.0, -1.71, 13.81], [3.99, -7.27, 14.15], [-2.0, -4.25, 15.1], [0.0, -1.22, 16.06], [3.99, -6.78, 16.4], [0.0, -2.91, 17.62], [3.99, -8.47, 17.96], [-2.0, -5.45, 18.91], [-0.0, -2.44, 19.78], [3.99, -8.02, 20.1], [-0.0, -4.02, 21.43], [-2.0, -3.0, 21.61], [-2.02, -6.57, 22.57], [0.01, -3.22, 23.46], [-1.99, -2.28, 23.62], [2.0, -6.23, 6.67], [3.99, -5.3, 6.69], [-4.0, -8.59, 7.6], [2.0, -5.5, 8.63], [3.99, -4.48, 8.8], [-2.0, -7.15, 10.15], [3.99, -6.07, 10.41], [2.0, -3.05, 11.3], [-2.0, -6.67, 12.25], [3.99, -5.59, 12.59], [-2.0, -8.35, 13.81], [-3.99, -7.27, 14.15], [2.0, -4.25, 15.1], [-2.0, -7.87, 16.06], [-3.99, -6.78, 16.4], [-2.0, -9.55, 17.62], [-3.99, -8.47, 17.96], [2.0, -5.45, 18.91], [-1.99, -9.08, 19.79], [-3.99, -8.01, 20.09], [-1.99, -10.66, 21.44], [2.0, -3.01, 21.58], [1.99, -6.57, 22.56], [-2.0, -9.85, 23.5], [2.0, -2.28, 23.59], [0.0, -12.87, 6.67], [-3.99, -5.3, 6.69], [-0.0, -8.59, 7.6], [-0.0, -12.14, 8.63], [-3.99, -4.48, 8.8], [2.0, -7.15, 10.15], [-3.99, -6.07, 10.41], [0.0, -9.69, 11.3], [2.0, -6.67, 12.25], [-3.99, -5.59, 12.59], [2.0, -8.35, 13.81], [0.0, -7.27, 14.15], [0.0, -10.89, 15.1], [2.0, -7.87, 16.06], [-0.0, -6.78, 16.4], [2.0, -9.55, 17.62], [0.0, -8.47, 17.96], [0.0, -12.09, 18.91], [1.99, -9.09, 19.79], [0.0, -8.01, 20.09], [1.99, -10.66, 21.45], [-0.0, -9.64, 21.6], [-0.01, -13.23, 22.54], [1.99, -9.85, 23.51], [-0.0, -8.91, 23.61], [1.55, -6.44, 49.33], [-0.43, -6.44, 47.7], [1.55, -6.44, 46.07], [-0.4, -6.44, 42.84], [1.58, -6.44, 41.2], [-0.4, -6.44, 39.57], [1.58, -6.44, 36.32], [-0.41, -6.44, 34.69], [1.58, -6.44, 33.05], [-0.37, -6.44, 29.84], [1.61, -6.43, 28.21], [-0.37, -6.43, 26.57], [-1.44, -4.78, 49.33], [-3.42, -4.78, 47.7], [-1.44, -4.78, 46.07], [-3.4, -4.78, 42.84], [-1.41, -4.78, 41.2], [-3.4, -4.78, 39.57], [-1.42, -4.77, 36.32], [-3.4, -4.77, 34.69], [-1.42, -4.77, 33.05], [-3.37, -4.78, 29.85], [-1.4, -4.78, 28.22], [-3.37, -4.78, 26.58], [-1.44, -11.42, 49.33], [2.56, -4.78, 47.7], [-1.44, -11.42, 46.07], [2.59, -4.78, 42.84], [-1.41, -11.42, 41.2], [2.59, -4.78, 39.57], [-1.42, -11.42, 36.32], [2.59, -4.77, 34.69], [-1.42, -11.42, 33.05], [2.61, -4.77, 29.84], [-1.4, -11.43, 28.21], [2.61, -4.77, 26.57], [1.55, -3.11, 49.33], [-0.43, -3.12, 47.7], [1.55, -3.12, 46.07], [-0.4, -3.12, 42.84], [1.58, -3.12, 41.2], [-0.4, -3.12, 39.57], [1.58, -3.11, 36.32], [-0.41, -3.11, 34.69], [1.58, -3.11, 33.05], [-0.38, -3.12, 29.85], [1.6, -3.12, 28.22], [-0.4, -3.11, 26.61], [4.55, -8.1, 49.33], [2.56, -8.1, 47.7], [4.55, -8.1, 46.07], [2.59, -8.1, 42.84], [4.57, -8.1, 41.2], [2.59, -8.1, 39.57], [4.57, -8.1, 36.32], [2.59, -8.1, 34.69], [4.57, -8.1, 33.05], [2.61, -8.09, 29.85], [4.61, -8.09, 28.24], [2.63, -8.1, 26.6], [-1.44, -8.1, 49.33], [-3.42, -8.1, 47.7], [-1.44, -8.1, 46.07], [-3.4, -8.1, 42.84], [-1.41, -8.1, 41.2], [-3.4, -8.1, 39.57], [-1.42, -8.1, 36.32], [-3.4, -8.1, 34.69], [-1.42, -8.1, 33.05], [-3.37, -8.09, 29.84], [-1.38, -8.09, 28.21], [-3.38, -8.09, 26.59], [-4.43, -6.44, 49.33], [5.56, -6.44, 47.7], [-4.43, -6.44, 46.07], [5.58, -6.44, 42.84], [-4.41, -6.44, 41.2], [5.58, -6.44, 39.57], [-4.41, -6.44, 36.32], [5.58, -6.44, 34.69], [-4.41, -6.44, 33.05], [5.61, -6.42, 29.85], [-4.39, -6.42, 28.22], [5.6, -6.44, 26.59], [1.55, -9.76, 49.33], [-0.43, -9.76, 47.7], [1.55, -9.76, 46.07], [-0.4, -9.76, 42.84], [1.58, -9.76, 41.2], [-0.4, -9.76, 39.57], [1.58, -9.76, 36.32], [-0.41, -9.76, 34.69], [1.58, -9.76, 33.05], [-0.38, -9.76, 29.83], [1.63, -9.76, 28.22], [-0.36, -9.76, 26.6]], "relaxed_positions_A": [[-1.99, -6.23, 6.67], [0.0, -5.3, 6.69], [3.99, -8.59, 7.6], [-2.0, -5.5, 8.63], [-0.0, -4.48, 8.8], [-0.0, -0.51, 10.15], [0.0, -6.07, 10.41], [-2.0, -3.05, 11.3], [0.0, -0.03, 12.25], [0.0, -5.59, 12.59], [0.0, -1.71, 13.81], [3.99, -7.27, 14.15], [-2.0, -4.25, 15.1], [0.0, -1.22, 16.06], [3.99, -6.78, 16.4], [0.0, -2.91, 17.62], [3.99, -8.47, 17.96], [-2.0, -5.45, 18.91], [-0.0, -2.42, 19.86], [3.99, -7.95, 20.17], [-0.0, -4.08, 21.5], [-2.0, -2.98, 21.74], [-2.02, -6.55, 22.73], [0.01, -3.33, 23.63], [-1.98, -2.32, 23.84], [2.0, -6.23, 6.67], [3.99, -5.3, 6.69], [-4.0, -8.59, 7.6], [2.0, -5.5, 8.63], [3.99, -4.48, 8.8], [-2.0, -7.15, 10.15], [3.99, -6.07, 10.41], [2.0, -3.05, 11.3], [-2.0, -6.67, 12.25], [3.99, -5.59, 12.59], [-2.0, -8.35, 13.81], [-3.99, -7.27, 14.15], [2.0, -4.25, 15.1], [-2.0, -7.87, 16.06], [-3.99, -6.78, 16.4], [-2.0, -9.55, 17.62], [-3.99, -8.47, 17.96], [2.0, -5.45, 18.91], [-1.99, -9.07, 19.86], [-3.99, -7.95, 20.17], [-1.98, -10.71, 21.52], [2.0, -3.0, 21.7], [2.02, -6.54, 22.74], [-1.98, -9.93, 23.67], [1.99, -2.35, 23.8], [0.0, -12.87, 6.67], [-3.99, -5.3, 6.69], [-0.0, -8.59, 7.6], [0.0, -12.14, 8.63], [-3.99, -4.48, 8.8], [2.0, -7.15, 10.15], [-3.99, -6.07, 10.41], [0.0, -9.69, 11.3], [2.0, -6.67, 12.25], [-3.99, -5.59, 12.59], [2.0, -8.35, 13.81], [0.0, -7.27, 14.15], [0.0, -10.89, 15.1], [2.0, -7.87, 16.06], [0.0, -6.78, 16.4], [2.0, -9.55, 17.62], [0.0, -8.47, 17.96], [0.0, -12.09, 18.91], [2.0, -9.07, 19.86], [0.0, -7.95, 20.16], [2.0, -10.7, 21.54], [0.01, -9.62, 21.73], [0.02, -13.22, 22.72], [1.99, -9.92, 23.69], [0.0, -8.9, 23.8], [1.54, -6.43, 49.44], [-0.44, -6.43, 47.81], [1.54, -6.43, 46.19], [-0.41, -6.43, 42.95], [1.57, -6.43, 41.32], [-0.41, -6.43, 39.68], [1.57, -6.43, 36.44], [-0.42, -6.43, 34.8], [1.57, -6.43, 33.17], [-0.38, -6.42, 29.96], [1.59, -6.41, 28.32], [-0.38, -6.43, 26.68], [-1.45, -4.77, 49.44], [-3.43, -4.77, 47.81], [-1.45, -4.77, 46.19], [-3.41, -4.77, 42.95], [-1.42, -4.77, 41.32], [-3.41, -4.77, 39.68], [-1.43, -4.77, 36.44], [-3.41, -4.77, 34.8], [-1.42, -4.77, 33.17], [-3.37, -4.77, 29.98], [-1.41, -4.78, 28.33], [-3.38, -4.77, 26.7], [-1.45, -11.41, 49.44], [2.56, -4.77, 47.81], [-1.45, -11.41, 46.19], [2.58, -4.77, 42.95], [-1.42, -11.41, 41.32], [2.58, -4.77, 39.68], [-1.43, -11.41, 36.44], [2.58, -4.77, 34.8], [-1.42, -11.41, 33.17], [2.6, -4.76, 29.96], [-1.41, -11.42, 28.33], [2.6, -4.76, 26.68], [1.54, -3.1, 49.44], [-0.44, -3.11, 47.81], [1.54, -3.11, 46.19], [-0.41, -3.11, 42.95], [1.57, -3.11, 41.32], [-0.41, -3.11, 39.68], [1.57, -3.1, 36.44], [-0.42, -3.1, 34.8], [1.57, -3.1, 33.17], [-0.39, -3.11, 29.96], [1.6, -3.11, 28.33], [-0.41, -3.1, 26.73], [4.54, -8.09, 49.44], [2.56, -8.09, 47.81], [4.54, -8.09, 46.19], [2.58, -8.09, 42.95], [4.57, -8.09, 41.32], [2.58, -8.09, 39.68], [4.56, -8.09, 36.44], [2.58, -8.09, 34.8], [4.56, -8.09, 33.17], [2.6, -8.07, 29.96], [4.59, -8.07, 28.36], [2.61, -8.09, 26.72], [-1.45, -8.09, 49.44], [-3.43, -8.09, 47.81], [-1.45, -8.09, 46.19], [-3.41, -8.09, 42.95], [-1.42, -8.09, 41.32], [-3.41, -8.09, 39.68], [-1.43, -8.09, 36.44], [-3.41, -8.09, 34.8], [-1.42, -8.09, 33.17], [-3.38, -8.08, 29.95], [-1.38, -8.08, 28.33], [-3.37, -8.07, 26.74], [-4.44, -6.43, 49.44], [5.55, -6.43, 47.81], [-4.44, -6.43, 46.19], [5.57, -6.43, 42.95], [-4.42, -6.43, 41.32], [5.57, -6.43, 39.68], [-4.42, -6.43, 36.44], [5.57, -6.43, 34.8], [-4.42, -6.43, 33.17], [5.6, -6.42, 29.98], [-4.4, -6.41, 28.34], [5.59, -6.43, 26.71], [1.54, -9.75, 49.44], [-0.44, -9.75, 47.81], [1.54, -9.75, 46.19], [-0.41, -9.75, 42.95], [1.57, -9.75, 41.32], [-0.41, -9.75, 39.68], [1.57, -9.75, 36.44], [-0.42, -9.75, 34.8], [1.57, -9.75, 33.17], [-0.38, -9.76, 29.96], [1.62, -9.76, 28.35], [-0.36, -9.77, 26.75]], "largest_force_eV_per_A": 0.054}, "notes_on_the_results": {"warnings": ["The slab of Sm₂O₂Te carries a field, by which its levels are put 0.32 eV higher at the interface than in its middle. The values are less sure for that.", "The joined cell has next to no gap in r²SCAN, so the offsets depend on how the states there are filled."]}, "run_times": ["structure search with the learned potential PET-MAD and D3 (171 atoms): 175 s on 16 vCPUs (AMD EPYC).", "r²SCAN+rVV10 potentials and edges of a bulk crystal in our DFT code, 2 runs (5 to 6 atoms): 5 to 14 s each on 16 vCPUs (AMD EPYC, Intel Xeon).", "HSE06 band edges of a bulk crystal in our DFT code (5 atoms): 119 s on 16 vCPUs (AMD EPYC).", "HSE06 band edges of a bulk crystal in our DFT code (6 atoms): 9 s on 16 vCPUs (AMD EPYC).", "r²SCAN+rVV10 relaxation of a slab in our DFT code, 3 runs (75 to 171 atoms): 86 to 1,488 s each on 16 vCPUs (Intel Xeon).", "r²SCAN+rVV10 single point of a slab in our DFT code (171 atoms): 482 s on 60 vCPUs (Intel Xeon).", "r²SCAN+rVV10 single point of a slab in our DFT code, 2 runs (75 to 96 atoms): 83 to 163 s each on 16 vCPUs (AMD EPYC, Intel Xeon)."]}